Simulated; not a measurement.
{"property": "nucleation of a metal on a surface: a small cluster, flat against heaped", "metal": "Re", "atoms": 5, "substrate": "Ag(111)", "series": ["Re clusters on Ag(111), by the number of atoms", "Clusters of 5 atoms on Ag(111), by the metal", "Clusters of 5 Re atoms, by the substrate"], "slab": "The slab was cut from the bulk crystal, and its lowest 32 atoms are held. Its cell has 64 atoms.", "method": "Plane-wave PAW DFT, with a dipole correction, a 3×3 k-mesh and 0.15 eV of Gaussian smearing, from which the energies are extrapolated to none. r²SCAN+rVV10 (cutoff 450 eV) chose the structures. RPBE (420 eV) and PBEsol (420 eV) relaxed those again wherever they give a value, with no wider search. Each of these has its own lattice constant. In the DFT code each final energy had a search for lower electronic states with collinear spins, which doesn't try every magnetic order. There is no spin–orbit, zero-point or thermal term, and no vibrations were calculated. The free atom is in each method's lowest state, which needn't be the real atom's.", "search": "The learned potentials PET-MAD-S v1.6.0 and PET-OMat-S v1.0.0 (with D3) relaxed 200 random, grown and altered starts, and any that split or came within 4.3 Å of its periodic image was dropped. r²SCAN+rVV10 at 450 eV on a 2×2 k-mesh shifted off Γ began to relax 10 of their low structures, and went on with 6, of which 4 had the full settings. A potential also chose some of the relaxations' steps, but every structure here ends on DFT's own forces (at most 0.06 eV/Å, or 0.08 in the other relaxed methods).", "definitions": "A cluster is heaped if an atom sits on top of others, or stands over 1.2 Å above one and clearly further from the slab, so an upright one counts. Any other is called flat, and can be tilted, puckered or even three-dimensional. Either may be a saddle. One under which a bond of the slab has parted counts apart, as reacted. Reactions, alloying and defects weren't searched for. But for their difference, the energies are of the lower of flat and heaped, and a positive binding is a gain.", "known_errors": "This method missed our own marks against measurements. In r²SCAN+rVV10, dimers' binding on metals had a median error of 47% (0.09 eV; always guessing the measured median gives 34%), too strong in 6 of 14, with the right sign in 10 of 11 changes over 0.1 eV. Lone atoms' binding, nearly all on metals, had a median error of 26% (0.53 eV; always guessing the measured median gives 15%), too strong in 21 of 26, with the right sign in 48 of 62 changes over 0.1 eV. Whether the flat cluster of six is the lower gave the observed wetting in 50 of 59 pairs, and wrongly said 'wets' in 9 and 'does not wet' in 0, while guessing that metals alone are wetted gets 50. No nitride, silica or passivated face was among these. A search of twice the effort from another seed, on 25 random pairs of this sort, ended over 0.1 eV lower for 8 of 129 structures and as much higher for 1 (by at most 1.2 eV, or 11% of that one's binding against free atoms). It found 6 forms that the first hadn't, and missed 3. With a denser mesh (and a metal one layer thicker) or a wider sheet, the binding per atom of 12 clusters of four against free atoms moved by at most 0.09 eV (2%). Heaped less flat moved by at most 0.11 eV (10% of its mean size), but for one case whose new search missed the lowest heap, by 2.0 eV.", "doubts": ["Some of these results are doubtful; see the notes after them."], "note": "Its flat form's atoms differ in height by 1.0 Å, so that form isn't a level layer.", "energies_eV": {"heaped less flat, for the whole cluster (positive if flat is lower)": {"r²SCAN+rVV10": -1.21, "RPBE": -1.03, "PBEsol": -1.09}, "binding per atom, against lone adatoms": {"r²SCAN+rVV10": 2.73, "RPBE": 2.87, "PBEsol": 3.33}, "binding of the last atom, against a lone adatom": {"r²SCAN+rVV10": 3.59, "RPBE": 3.86, "PBEsol": 4.38}, "energy per atom over the bulk metal": {"r²SCAN+rVV10": 3.02, "RPBE": 2.73, "PBEsol": 2.98}, "binding per atom, against free atoms": {"r²SCAN+rVV10": 4.94, "RPBE": 4.31, "PBEsol": 5.8}, "binding against two clusters, of 3 and 2 atoms": {"r²SCAN+rVV10": 4.72, "RPBE": 4.83, "PBEsol": 5.14}}, "agreement_on_the_sign": {"heaped less flat, for the whole cluster (positive if flat is lower)": "all 3 methods agree", "binding per atom, against lone adatoms": "all 3 methods agree"}, "reacted_over_the_lowest_intact_in_r²SCAN+rVV10_eV": -0.59, "structures_in_r²SCAN+rVV10": {"surface_cell_ang": [[11.53, 0.0], [5.77, 9.99]], "flat": {"shape": "three-dimensional", "raised_atoms": 0, "distances_between_neighbours_ang": [2.27, 2.31, 2.32, 2.36, 2.36, 2.47], "each_atom's_nearest_in_the_slab_ang": ["Ag 2.78, Ag 2.82", "Ag 2.69, Ag 2.73, Ag 2.88", "Ag 2.78, Ag 2.82", "Ag 2.69, Ag 2.73, Ag 2.90", "Ag 2.77"], "heights_over_the_clean_slab's_highest_atom_but_H_ang": [2.32, 2.01, 2.31, 2.01, 3.0], "largest_move_of_a_slab_atom_but_H_ang": 0.41, "bader_charge_e": 0.41, "atoms'_Hirshfeld_moments_muB": [-0.9, 0.3, 0.9, -0.2, -0.4], "moment_of_the_cell_muB": -0.2, "work_function_eV": 4.29, "binding_within_the_cluster_lifted_off_and_frozen_eV": 15.22, "binding_of_that_frozen_cluster_to_the_slab_eV": 8.29, "distance_to_its_periodic_image_ang": 7.6, "atoms_from_its_middle_ang": ["Re 0.11 2.08 -0.02", "Re 1.37 0.10 -0.32", "Re -1.86 0.94 -0.02", "Re -0.77 -1.14 -0.32", "Re 1.15 -1.98 0.67"], "nearest_slab_atoms_ang": ["Ag 0.19 -0.34 -2.70", "Ag -1.28 -2.94 -2.30", "Ag 3.17 -0.38 -2.32", "Ag 1.62 -2.82 -1.92", "Ag -1.28 2.22 -2.42", "Ag 1.72 2.15 -2.32", "Ag -2.73 -0.43 -2.33", "Ag 0.21 4.57 -2.17", "Ag -4.07 2.08 -2.17"]}, "heaped": {"shape": "three-dimensional", "raised_atoms": 1, "distances_between_neighbours_ang": [2.35, 2.35, 2.37, 2.37, 2.48, 2.48, 2.48, 2.49, 3.34, 3.34], "each_atom's_nearest_in_the_slab_ang": ["Ag 2.74, Ag 2.83, Ag 2.96", "Ag 2.74, Ag 2.83, Ag 2.96", "Ag 2.74, Ag 2.83, Ag 2.97", "Ag 2.74, Ag 2.84, Ag 2.96", "Ag 4.55"], "heights_over_the_clean_slab's_highest_atom_but_H_ang": [2.19, 2.18, 2.18, 2.18, 4.02], "largest_move_of_a_slab_atom_but_H_ang": 0.28, "bader_charge_e": 0.56, "atoms'_Hirshfeld_moments_muB": [0.5, 0.5, 0.5, 0.5, 1.7], "moment_of_the_cell_muB": 4.1, "work_function_eV": 4.36, "binding_within_the_cluster_lifted_off_and_frozen_eV": 16.75, "binding_of_that_frozen_cluster_to_the_slab_eV": 7.98, "distance_to_its_periodic_image_ang": 8.3, "atoms_from_its_middle_ang": ["Re -0.43 1.61 -0.37", "Re 0.44 -1.61 -0.37", "Re -1.61 -0.43 -0.37", "Re 1.61 0.43 -0.37", "Re -0.01 0.00 1.47"], "nearest_slab_atoms_ang": ["Ag 0.77 1.34 -2.81", "Ag -0.78 -1.34 -2.81", "Ag -2.21 1.27 -2.54", "Ag 2.21 -1.28 -2.55", "Ag 3.61 1.23 -2.40", "Ag 0.74 -3.74 -2.40", "Ag -0.73 3.75 -2.40", "Ag -3.61 -1.24 -2.40"]}, "reacted": {"shape": "three-dimensional", "distances_between_neighbours_ang": [2.28, 2.31, 2.36, 2.43, 2.45, 2.52, 2.53, 2.55, 3.22], "each_atom's_nearest_in_the_slab_ang": ["Ag 2.84, Ag 2.84, Ag 2.94, Ag 2.95, Ag 2.96, Ag 3.00", "Ag 4.11", "Ag 2.75, Ag 2.81, Ag 2.89", "Ag 2.71, Ag 2.74, Ag 2.75", "Ag 2.61, Ag 2.96"], "heights_over_the_clean_slab's_highest_atom_but_H_ang": [0.21, 3.57, 2.21, 2.02, 1.9], "slab_bonds_parted": {"Ag–Ag": 10}, "largest_move_of_a_slab_atom_but_H_ang": 3.03, "bader_charge_e": 0.57, "atoms'_Hirshfeld_moments_muB": [0.1, 0.4, 1.3, 0.0, -0.1], "moment_of_the_cell_muB": 2.0, "work_function_eV": 4.0, "distance_to_its_periodic_image_ang": 8.4, "atoms_from_its_middle_ang": ["Re 0.07 0.06 -1.77", "Re 0.61 0.18 1.59", "Re -1.40 -0.51 0.23", "Re -0.14 1.67 0.04", "Re 0.86 -1.39 -0.08"], "nearest_slab_atoms_ang": ["Ag 1.61 -2.76 -2.18", "Ag -1.51 2.51 -2.14", "Ag 1.56 2.47 -1.96", "Ag -2.87 1.89 0.24", "Ag -2.94 -0.04 -2.00", "Ag 2.90 -0.14 -1.82", "Ag -1.34 -2.54 -1.82", "Ag 0.06 1.58 -4.31", "Ag -1.37 -0.88 -4.23", "Ag 1.46 -0.89 -4.28"]}}, "lone_adatom": {"binding_against_the_free_atom_eV": {"r²SCAN+rVV10": 2.22, "RPBE": 1.44, "PBEsol": 2.47}, "in_r²SCAN+rVV10": {"each_atom's_nearest_in_the_slab_ang": ["Ag 2.71, Ag 2.72, Ag 2.72"], "heights_over_the_clean_slab's_highest_atom_but_H_ang": [2.08], "largest_move_of_a_slab_atom_but_H_ang": 0.07, "bader_charge_e": 0.22, "atoms'_Hirshfeld_moments_muB": [4.4], "moment_of_the_cell_muB": 4.7, "work_function_eV": 4.19}}, "free_atom's_unpaired_electrons": {"r²SCAN+rVV10": 5.0, "RPBE": 5.0, "PBEsol": 5.0}, "bulk_metal_cohesive_energy_eV": {"r²SCAN+rVV10": 7.96, "RPBE": 7.04, "PBEsol": 8.79}, "clean_slab_in_r²SCAN+rVV10": {"work_function_eV": 4.53}, "other_runs": "Those of the lone adatom, the clean slab and the other references are in this pair's record of two atoms, and each smaller cluster's in its own.", "notes_on_the_results": {"doubts": ["With 5 Re a reacted structure lies lower in r²SCAN+rVV10, so the intact ones that the energies use are only metastable."]}, "run_times": ["search for a cluster's structures on the learned potential PET-MAD-S v1.6.0 (69 atoms): 474 s on 8 vCPUs (AMD EPYC).", "search for a cluster's structures on the learned potential PET-OMat-S v1.0.0 (69 atoms): 386 s on 8 vCPUs (AMD EPYC).", "r²SCAN+rVV10 points of a first look at a cluster (first steps chosen on PET-MAD-S v1.6.0, corrected to them), in the DFT code, 2 runs (69 atoms): 23 to 24 s each on one H100.", "r²SCAN+rVV10 points of a first look at a cluster (first steps chosen on PET-OMat-S v1.0.0, corrected to them), in the DFT code, 8 runs (69 atoms): 20 to 47 s each on one H100.", "r²SCAN+rVV10 points that relax a cluster (first steps chosen on PET-OMat-S v1.0.0, corrected to them), in the DFT code, 2 runs (69 atoms): 29 to 38 s each on one H100.", "r²SCAN+rVV10 points that relax a cluster, with the search for lower states (first steps chosen on PET-OMat-S v1.0.0, corrected to them), in the DFT code, 4 runs (69 atoms): 47 to 92 s each on one H100.", "RPBE points that relax a cluster, with the search for lower states (first steps chosen on PET-OMat-S v1.0.0, corrected to them), in the DFT code, 2 runs (69 atoms): 64 to 69 s each on one H100.", "PBEsol points that relax a cluster, with the search for lower states (first steps chosen on PET-OMat-S v1.0.0, corrected to them), in the DFT code, 2 runs (69 atoms): 36 to 73 s each on one H100.", "r²SCAN+rVV10 single points of a cluster lifted off its slab, with the search for lower states, in the DFT code, 2 runs (5 atoms): 15 to 34 s each on one H100."]}